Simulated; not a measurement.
{"formula": "Ti5GaTe2", "space_group": "I4/mcm", "property": "Bader charges", "method": {"name": "r²SCAN, with Bader's analysis of the density", "program": "our DFT code", "known_error": "In our tests on over 100 crystals, our DFT code's and VASP's mean charges of an element differed by 0.01 e in the median, and by about 0.3 e at most, in perchlorates, where our DFT code's match a calculation with all the electrons."}, "notes": ["Sites are numbered by element in the order of the structure's list, and are given only where an element's atoms differ by 0.05 e or more.", "A Bader charge is not an oxidation state: in a salt it's usually smaller, and in an alloy it also counts how the atoms share the space.", "Our own script averages the atoms' charges, and gives any maximum of the density on a bond between two like atoms of a non-metal or metalloid to those atoms.", "Electrons between the atoms, as in an electride, count as an atom's unless the density has a maximum there.", "The values leave out spin–orbit coupling."], "caution": "The crystal's structure or ground state is in some doubt; see the notes after the results.", "structure": {"cell": {"a": 10.377, "c": 5.203}, "sites": [["Ti", "4b", 0, 0.5, 0.25], ["Ti", "16k", 0.0735, 0.2157, 0], ["Ga", "4a", 0, 0, 0.25], ["Te", "8h", 0.1639, 0.6639, 0]], "relaxed_in": "r²SCAN", "starting_structure": "a guess, made by putting other elements into another crystal's structure, and relaxing or resizing it with learned potentials"}, "values": {"mean_charges_e": {"Ti": 0.95, "Ga": -1.46, "Te": -1.64}, "charges_of_unlike_sites_e": {"Ti1": 0.77, "Ti2": 0.99}, "mean_basin_volumes_Å3": {"Ti": 12.7, "Ga": 20.5, "Te": 28.2}}, "ground_state": {"method": "r²SCAN", "program": "our DFT code", "energy_above_hull_meV_per_atom": 20, "magnetic_order": "ferromagnetic", "kind_of_order_is_decided_in_this_method": false}, "notes_on_the_results": {"notes": ["The remaining notes are on the crystal's structure and ground state.", "The magnetic order is undecided, since the lowest states are too close to rank with confidence. DFT often gives a metal weak moments that the real one lacks, so this one's may not be real."]}, "run_times": {"this_property": ["Our DFT code, r²SCAN single point with Bader charges (16 atoms, 320 k-points, spin-polarised): 82 s on 16 vCPUs (Intel Xeon)."]}}